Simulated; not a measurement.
{"material": "amorphous Si₈₉Sc₁₁ oxynitride with 22% N", "family": "silicate, aluminate and oxynitride glasses", "design": {"Al": 0, "Mg": 0, "Sr": 0, "La": 0, "Y": 0, "Sc": 11, "Ta": 0, "Ti": 0, "nitrogen": 22}, "nominal_atomic_percent": {"Si": 32.34, "Sc": 4.0, "O": 49.66, "N": 14.01}, "method": "One small cell of this glass, which a learned potential quenched from the melt. r²SCAN in the DFT code relaxed the atoms without spin, in a cell whose volume the potential had set, and HSE06 was run on the result. A gap lies between a cell's highest filled and lowest empty levels at Γ, so tail and defect states count. The formation energy is from the elements' crystals and O₂ and N₂ molecules, with no correction. The quench is many orders of magnitude faster than any real melt's, and the glass has no hydrogen or pores, so a deposited film may be denser or lighter. This composition may crystallise, unmix or lose nitrogen when it is really melted.", "check_against_measurements": "None of these values has been checked against measurements.", "atoms_in_the_cell": {"N": 11, "O": 40, "Sc": 3, "Si": 26}, "shows_crystalline_order": false, "formation_energy_ev_per_atom": -2.47, "r2scan_gap_ev": 3.146, "hse06_gap_ev": 4.416, "relaxation": {"converged": true, "steps": 7, "energy_change_ev": -0.133, "largest_force_left_ev_per_angstrom": 0.038}, "structure_from_the_learned_potential": {"cubic_cell_side_angstrom": 10.26, "positions_angstrom": {"N": [[6.415, 5.175, 0.344], [8.839, 3.907, 9.954], [6.866, 0.761, 7.866], [4.16, 5.79, 0.904], [7.742, 1.992, 1.795], [2.126, 2.468, 9.555], [0.712, 4.523, 8.242], [4.437, 3.01, 4.075], [4.065, 0.674, 8.276], [2.582, 1.835, 2.219], [5.999, 5.489, 3.203]], "O": [[8.371, 4.377, 7.38], [5.506, 8.708, 8.6], [2.109, 7.16, 2.102], [9.757, 6.148, 6.258], [1.445, 0.232, 8.138], [6.205, 7.979, 4.271], [3.597, 4.555, 9.056], [9.047, 2.171, 5.37], [8.65, 9.475, 1.173], [4.109, 8.756, 2.951], [6.502, 10.071, 2.716], [1.059, 1.6, 4.418], [0.121, 2.223, 1.117], [8.529, 4.646, 1.919], [2.642, 4.594, 2.736], [9.42, 9.347, 5.854], [8.692, 6.788, 0.29], [2.868, 8.643, 9.227], [1.683, 9.648, 3.171], [5.248, 2.292, 6.467], [3.425, 0.741, 4.733], [8.288, 4.603, 4.604], [4.721, 3.326, 1.437], [1.61, 0.116, 0.497], [10.221, 3.7, 3.356], [3.613, 8.465, 6.785], [0.238, 8.484, 9.69], [9.745, 6.538, 3.515], [6.098, 7.697, 1.63], [6.456, 0.106, 0.17], [9.601, 2.064, 8.09], [2.222, 7.729, 4.656], [5.496, 2.98, 9.146], [6.918, 6.143, 5.92], [2.73, 2.329, 6.703], [2.099, 6.225, 6.664], [0.84, 4.012, 5.627], [1.599, 5.064, 0.422], [8.066, 8.806, 8.956], [4.401, 6.372, 5.323]], "Sc": [[8.75, 0.811, 6.787], [10.214, 7.904, 4.988], [6.261, 3.394, 2.998]], "Si": [[1.489, 9.463, 9.442], [2.551, 1.495, 8.128], [5.891, 6.413, 4.64], [8.972, 8.381, 10.233], [3.171, 7.194, 5.923], [1.625, 1.707, 0.77], [2.225, 0.872, 3.615], [8.274, 5.312, 6.089], [2.624, 5.709, 1.526], [3.522, 3.215, 2.654], [9.29, 5.025, 3.36], [2.024, 4.196, 9.347], [7.422, 0.341, 1.456], [4.021, 9.199, 8.206], [5.641, 6.118, 1.619], [5.737, 8.674, 2.888], [4.89, 4.27, 10.149], [9.457, 3.617, 8.396], [8.943, 2.924, 1.101], [2.585, 8.303, 3.122], [8.083, 5.284, 0.348], [5.483, 1.757, 8.018], [0.1, 2.826, 4.752], [0.865, 5.189, 6.708], [6.728, 9.742, 8.942], [3.948, 2.141, 5.495]]}}, "structure_relaxed_by_dft": {"cubic_cell_side_angstrom": 10.26, "positions_angstrom": {"N": [[6.432, 5.168, 0.372], [8.833, 3.901, 9.928], [6.878, 0.765, 7.872], [4.171, 5.803, 0.864], [7.725, 2.005, 1.787], [2.12, 2.484, 9.556], [0.716, 4.507, 8.233], [4.42, 3.044, 4.075], [4.079, 0.684, 8.275], [2.537, 1.885, 2.248], [5.99, 5.498, 3.192]], "O": [[8.375, 4.305, 7.333], [5.504, 8.705, 8.626], [2.146, 7.193, 2.099], [9.717, 6.148, 6.264], [1.47, 0.238, 8.151], [6.237, 7.972, 4.285], [3.598, 4.563, 9.022], [8.973, 2.119, 5.338], [8.659, 9.477, 1.178], [4.145, 8.766, 2.979], [6.535, 10.078, 2.748], [1.026, 1.55, 4.476], [0.103, 2.213, 1.094], [8.569, 4.601, 1.908], [2.645, 4.635, 2.724], [9.452, 9.306, 5.863], [8.707, 6.791, 0.29], [2.88, 8.648, 9.265], [1.706, 9.666, 3.163], [5.269, 2.293, 6.459], [3.429, 0.775, 4.736], [8.29, 4.586, 4.589], [4.696, 3.34, 1.444], [1.593, 0.132, 0.51], [10.219, 3.645, 3.351], [3.612, 8.439, 6.82], [0.243, 8.493, 9.676], [9.762, 6.502, 3.524], [6.105, 7.71, 1.639], [6.462, 0.1, 0.182], [9.616, 2.036, 8.067], [2.232, 7.772, 4.665], [5.499, 2.993, 9.144], [6.894, 6.108, 5.931], [2.739, 2.345, 6.711], [2.06, 6.214, 6.599], [0.738, 3.972, 5.649], [1.611, 5.074, 0.419], [8.07, 8.827, 8.961], [4.391, 6.371, 5.301]], "Sc": [[8.739, 0.78, 6.774], [10.226, 7.891, 5.007], [6.218, 3.411, 2.964]], "Si": [[1.501, 9.477, 9.452], [2.563, 1.505, 8.131], [5.893, 6.411, 4.638], [8.976, 8.395, 10.23], [3.17, 7.194, 5.918], [1.62, 1.723, 0.773], [2.218, 0.894, 3.633], [8.26, 5.277, 6.071], [2.642, 5.736, 1.509], [3.503, 3.251, 2.657], [9.314, 4.993, 3.367], [2.037, 4.216, 9.339], [7.423, 0.346, 1.464], [4.027, 9.205, 8.231], [5.64, 6.136, 1.602], [5.772, 8.673, 2.904], [4.894, 4.294, 10.133], [9.461, 3.58, 8.378], [8.936, 2.926, 1.097], [2.617, 8.329, 3.134], [8.102, 5.285, 0.345], [5.499, 1.765, 8.022], [0.041, 2.778, 4.752], [0.825, 5.178, 6.701], [6.722, 9.747, 8.952], [3.962, 2.167, 5.504]]}}, "run_times": ["a learned potential's quench at 7 K/ps in LAMMPS, 4 melts to a run, 4 runs (399 to 402 atoms): 3,281 to 4,674 s each on 4 vCPUs (AMD EPYC, Intel Xeon).", "a learned potential's quench of 6 small cells in LAMMPS (80 atoms): 253 s on 4 vCPUs (AMD EPYC).", "r²SCAN relaxation, 6 runs (77 to 82 atoms): 38 to 98 s each on 16 vCPUs (AMD EPYC, Intel Xeon).", "r²SCAN single point, 6 runs (77 to 82 atoms): 6 to 11 s each on 16 vCPUs (AMD EPYC, Intel Xeon).", "HSE06 single point, 6 runs (77 to 82 atoms): 12 to 51 s each on 16 vCPUs (AMD EPYC, Intel Xeon)."]}